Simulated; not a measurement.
{"formula": "MoPt6Cu", "space_group": "P4/mmm", "property": "Bader charges", "method": {"name": "r²SCAN, with Bader's analysis of the density", "program": "our DFT code", "known_error": "In our tests on over 100 crystals, our DFT code's and VASP's mean charges of an element differed by 0.01 e in the median, and by about 0.3 e at most, in perchlorates, where our DFT code's match a calculation with all the electrons."}, "notes": ["A Bader charge is not an oxidation state: in a salt it's usually smaller, and in an alloy it also counts how the atoms share the space.", "Our own script averages the atoms' charges, and gives any maximum of the density on a bond between two like atoms of a non-metal or metalloid to those atoms.", "Electrons between the atoms, as in an electride, count as an atom's unless the density has a maximum there.", "The values leave out spin–orbit coupling."], "caution": "The crystal's structure or ground state is in some doubt; see the notes after the results.", "structure": {"cell": {"a": 5.532, "c": 3.872}, "sites": [["Mo", "1a", 0, 0, 0], ["Pt", "2f", 0, 0.5, 0], ["Pt", "4k", 0.2468, 0.2468, 0.5], ["Cu", "1c", 0.5, 0.5, 0]], "relaxed_in": "r²SCAN", "starting_structure": "a guess, made by putting other elements into another crystal's structure, and relaxing or resizing it with learned potentials"}, "values": {"mean_charges_e": {"Mo": 1.33, "Pt": -0.29, "Cu": 0.44}, "mean_basin_volumes_Å3": {"Mo": 11.8, "Pt": 16.0, "Cu": 10.4}}, "ground_state": {"method": "r²SCAN", "program": "our DFT code", "energy_above_hull_meV_per_atom": 0, "magnetic_order": "none"}, "notes_on_the_results": {"notes": ["The remaining notes are on the crystal's structure and ground state.", "Learned potentials relaxed some other structures of this formula and put them higher, and DFT didn't calculate them, so one may still be lower."]}, "run_times": {"this_property": ["Our DFT code, r²SCAN single point with Bader charges (8 atoms, 784 k-points): 28 s on 4 vCPUs (AMD EPYC)."]}}